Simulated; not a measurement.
{"series": "Core-level shifts of the host's atoms around a guest on a site of Si next to a vacancy of O in hafnon, HfSiO₄", "what_changes": "the guest and the charge, and with them at times the shape or the kind of site", "about": "These values are gathered from the members' own records, and the series may have further members that aren't given here. A pair of members is compared in the methods that have both. The methods disagree on it if two put it in opposite orders, each by more than any stated margin, and it's otherwise too close to tell if one is within that margin. Signs are counted likewise. A percentage is null where the mean size is within the margin. Agreement between methods doesn't show that they're right.", "quantities": [{"quantity": "the O 1s shift of any O that is bonded to H, or else of the defect's own O, or else of the one whose bonds it changes most, or if our count of bonds finds none, of the one within 5.5 Å that has the largest initial-state shift, against its own site in the perfect crystal (or, if it's on none, the mean of the sites), in eV", "methods_and_checks": ["Each is a ΔSCF shift in VASP, with a whole core hole, on r²SCAN's structure in a cell of 180 sites, and is positive for a higher binding energy. A small v is a vacancy. This method missed its lab check: r²SCAN's shifts of hosts' atoms were a mean 56% off those measured for the same bonds at surfaces, at interfaces and in films, mostly too large at charged defects and too small at neutral ones, and its shifts of guests were 89% off. That of Si–H in silicon had the wrong sign, and no metal's line was checked."], "members": [{"member": "Al_Si–v_O(+1)", "note": "The O is on or near a site of its own, 1.7 Å from the nearest part of the defect, and has 1 Al at 1.71 Å and 2 Hf at 2.03 to 2.27 Å. Another O's initial-state shift in r²SCAN is the other way, +0.73 eV against this one's -0.71.", "r²SCAN": -0.89, "HSE06": -0.9, "PBEsol": -0.84}, {"member": "B_Si–v_O(+1)", "note": "The O is on or near a site of its own, 1.4 Å from the nearest part of the defect, and has 1 B at 1.38 Å and 2 Hf at 2.21 to 2.40 Å.", "r²SCAN": 0.41, "HSE06": 0.4, "PBEsol": 0.37}, {"member": "P_Si–v_O(+1)", "note": "The O is on or near a site of its own, 1.6 Å from the nearest part of the defect, and has 1 P at 1.60 Å and 2 Hf at 2.27 Å.", "r²SCAN": 0.63, "HSE06": 0.62, "PBEsol": 0.6}, {"member": "P_Si–v_O(-1)", "note": "The O is on or near a site of its own, 1.6 Å from the nearest part of the defect, and has 1 P at 1.65 Å and 2 Hf at 2.12 to 2.30 Å.", "r²SCAN": -0.46, "HSE06": -0.51, "PBEsol": -0.43}, {"member": "P_Si–v_O(-3)", "note": "The O is on or near a site of its own, 1.5 Å from the nearest part of the defect, and has 1 P at 1.71 Å and 2 Hf at 2.14 to 2.31 Å.", "r²SCAN": -1.43, "HSE06": -1.49, "PBEsol": -1.36}], "agreement": {"margin": 0.1, "all methods": {"on_each_member's_sign": {"agree": 5, "disagree": 0}, "on_each_pair's_order": {"agree": 10, "disagree": 0}}, "HSE06 against r²SCAN": {"on_each_member's_sign": {"agree": 5, "disagree": 0}, "on_each_pair's_order": {"agree": 10, "disagree": 0}, "mean_difference": -0.028, "mean_absolute_difference_as_percent_of_the_mean_size": 3.7, "mean_absolute_difference_in_changes_between_members_as_percent_of_their_mean_size": 2.6}, "PBEsol against r²SCAN": {"on_each_member's_sign": {"agree": 5, "disagree": 0}, "on_each_pair's_order": {"agree": 10, "disagree": 0}, "mean_difference": 0.016, "mean_absolute_difference_as_percent_of_the_mean_size": 5.8, "mean_absolute_difference_in_changes_between_members_as_percent_of_their_mean_size": 5.5}}}, {"quantity": "the Hf 4f shift of the defect's own Hf, or else of the one whose bonds it changes most, or if our count of bonds finds none, of the one within 5.5 Å that has the largest initial-state shift, against its own site in the perfect crystal (or, if it's on none, the mean of the sites), in eV", "methods_and_checks": ["Each is a ΔSCF shift in VASP, with a whole core hole, on r²SCAN's structure in a cell of 180 sites, and is positive for a higher binding energy. A small v is a vacancy. This method missed its lab check: r²SCAN's shifts of hosts' atoms were a mean 56% off those measured for the same bonds at surfaces, at interfaces and in films, mostly too large at charged defects and too small at neutral ones, and its shifts of guests were 89% off. That of Si–H in silicon had the wrong sign, and no metal's line was checked. In our tests on a few gas molecules, this PAW file for Hf, with its frozen core, made Hf 4f shifts from the HfO₂ molecule's line about 0.3 eV (19%) larger than all-electron ΔSCF's in PySCF."], "members": [{"member": "Al_Si–v_O(+1)", "note": "The Hf is on or near a site of its own, 2.3 Å from the nearest part of the defect, and has 7 O at 2.00 to 2.26 Å.", "r²SCAN": 0.59, "HSE06": 0.61, "PBEsol": 0.58}, {"member": "B_Si–v_O(+1)", "note": "The Hf is on or near a site of its own, 2.3 Å from the nearest part of the defect, and has 7 O at 1.99 to 2.26 Å.", "r²SCAN": 0.6, "HSE06": 0.63, "PBEsol": 0.59}, {"member": "P_Si–v_O(+1)", "note": "The Hf is on or near a site of its own, 2.2 Å from the nearest part of the defect, and has 7 O at 2.04 to 2.25 Å.", "r²SCAN": 0.47, "HSE06": 0.51, "PBEsol": 0.45}, {"member": "P_Si–v_O(-1)", "note": "The Hf is on or near a site of its own, 2.3 Å from the nearest part of the defect, and has 7 O at 1.99 to 2.36 Å.", "r²SCAN": -0.97, "HSE06": -0.93, "PBEsol": -0.92}, {"member": "P_Si–v_O(-3)", "note": "The Hf is on or near a site of its own, 2.4 Å from the nearest part of the defect, and has 7 O at 2.15 to 2.44 Å and 1 P at 2.42 Å. With the hole the far atoms feel only part of the charge that they do of a hole in the perfect crystal (75% in PBEsol). So some charge may have fallen towards that hole, or another final state may lie close by, and this shift is less sure.", "r²SCAN": -2.32, "HSE06": -2.36, "PBEsol": -2.16}], "agreement": {"margin": 0.1, "all methods": {"on_each_member's_sign": {"agree": 5, "disagree": 0}, "on_each_pair's_order": {"agree": 8, "disagree": 0, "too_close_to_tell": 2}}, "HSE06 against r²SCAN": {"on_each_member's_sign": {"agree": 5, "disagree": 0}, "on_each_pair's_order": {"agree": 8, "disagree": 0, "too_close_to_tell": 2}, "mean_difference": 0.018, "mean_absolute_difference_as_percent_of_the_mean_size": 3.4, "mean_absolute_difference_in_changes_between_members_as_percent_of_their_mean_size": 2.4}, "PBEsol against r²SCAN": {"on_each_member's_sign": {"agree": 5, "disagree": 0}, "on_each_pair's_order": {"agree": 9, "disagree": 0, "too_close_to_tell": 1}, "mean_difference": 0.034, "mean_absolute_difference_as_percent_of_the_mean_size": 5.1, "mean_absolute_difference_in_changes_between_members_as_percent_of_their_mean_size": 5.7}}}]}